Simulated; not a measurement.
{"series": "Clusters of 3 atoms on W(110)", "what_changes": "the metal", "about": "These values are gathered from the members' own records, and the series may have further members that aren't given here. A pair of members is compared in the methods that have both. The methods disagree on it if two put it in opposite orders, each by more than any stated margin, and it's otherwise too close to tell if one is within that margin. Signs are counted likewise. A percentage is null where the mean size is within the margin. Agreement between methods doesn't show that they're right.", "quantities": [{"quantity": "heaped less flat, for the whole cluster (positive if flat is lower), in eV", "methods_and_checks": ["Slab DFT in our DFT code, on the lowest flat and heaped clusters that a search with learned potentials and DFT found. Each semilocal method relaxed those, and any hybrid's or VASP's values are single points. A positive binding is a gain. One that breaks or much stretches a bond of the slab counts as reacted, and is used only where no other was found, or where most clusters react. A cluster is heaped if an atom sits on top of others, or stands over 1.2 Å above one and clearly further from the slab, so an upright one counts. Any other is called flat, and can be tilted, puckered or even three-dimensional. Either may be a saddle. This method missed our own marks against measurements. In r²SCAN+rVV10, dimers' binding on metals had a median error of 47% (0.09 eV; always guessing the measured median gives 34%), too strong in 6 of 14, with the right sign in 10 of 11 changes over 0.1 eV. Lone atoms' binding, nearly all on metals, had a median error of 26% (0.53 eV; always guessing the measured median gives 15%), too strong in 21 of 26, with the right sign in 48 of 62 changes over 0.1 eV. Whether the flat cluster of six is the lower gave the observed wetting in 50 of 59 pairs, and wrongly said 'wets' in 9 and 'does not wet' in 0, while guessing that metals alone are wetted gets 50. No nitride, silica or passivated face was among these. The search can miss a form's lowest cluster, and the slab, its mesh or a sheet's cell can be too small. A search of twice the effort from another seed, on 25 random pairs whose surface mostly stays intact, ended over 0.1 eV lower for 8 of 129 structures and as much higher for 1 (by at most 1.2 eV, or 11% of that one's binding against free atoms). It found 6 forms that the first hadn't, and missed 3. With a denser mesh (and a metal one layer thicker) or a wider sheet, the binding per atom of 12 clusters of four against free atoms moved by at most 0.09 eV (2%). Heaped less flat moved by at most 0.11 eV (10% of its mean size), but for one case whose new search missed the lowest heap, by 2.0 eV."], "members": [{"member": "Ag", "r²SCAN+rVV10": 1.44, "RPBE": 1.0, "PBEsol": 1.37}, {"member": "Al", "r²SCAN+rVV10": 2.1, "RPBE": 1.68}, {"member": "Au", "r²SCAN+rVV10": 1.22, "RPBE": 0.81, "PBEsol": 1.21}, {"member": "Bi", "r²SCAN+rVV10": 3.47, "RPBE": 3.01, "PBEsol": 3.26}, {"member": "Cu", "r²SCAN+rVV10": 1.73, "RPBE": 1.35, "PBEsol": 1.68}, {"member": "In", "r²SCAN+rVV10": 1.36, "RPBE": 0.95, "PBEsol": 1.34}, {"member": "Ir", "r²SCAN+rVV10": 2.98, "RPBE": 2.6, "PBEsol": 2.94}, {"member": "Pd", "note": "Its own record lists doubts.", "r²SCAN+rVV10": 2.8, "RPBE": 2.37, "PBEsol": 2.73}, {"member": "Pt", "note": "Its own record lists doubts.", "r²SCAN+rVV10": 2.76, "RPBE": 2.28, "PBEsol": 2.66}, {"member": "Rh", "r²SCAN+rVV10": 3.8, "RPBE": 3.42, "PBEsol": 3.81}, {"member": "Ru", "r²SCAN+rVV10": 3.74, "RPBE": 3.5, "PBEsol": 3.85}, {"member": "Sb", "r²SCAN+rVV10": 3.22, "RPBE": 2.84, "PBEsol": 3.04}, {"member": "Zn", "r²SCAN+rVV10": 1.4, "RPBE": 0.91, "PBEsol": 1.31}], "agreement": {"margin": 0.05, "all methods": {"on_each_member's_sign": {"agree": 13, "disagree": 0}, "on_each_pair's_order": {"agree": 73, "disagree": 1, "too_close_to_tell": 4}}, "RPBE against r²SCAN+rVV10": {"on_each_member's_sign": {"agree": 13, "disagree": 0}, "on_each_pair's_order": {"agree": 73, "disagree": 1, "too_close_to_tell": 4}, "mean_difference": -0.408, "mean_absolute_difference_as_percent_of_the_mean_size": 16.6, "mean_absolute_difference_in_changes_between_members_as_percent_of_their_mean_size": 5.9}, "PBEsol against r²SCAN+rVV10": {"on_each_member's_sign": {"agree": 12, "disagree": 0}, "on_each_pair's_order": {"agree": 61, "disagree": 0, "too_close_to_tell": 5}, "mean_difference": -0.06, "mean_absolute_difference_as_percent_of_the_mean_size": 3.2, "mean_absolute_difference_in_changes_between_members_as_percent_of_their_mean_size": 8.2}}}, {"quantity": "binding per atom, against lone adatoms, in eV", "methods_and_checks": ["Slab DFT in our DFT code, on the lowest flat and heaped clusters that a search with learned potentials and DFT found. Each semilocal method relaxed those, and any hybrid's or VASP's values are single points. A positive binding is a gain. One that breaks or much stretches a bond of the slab counts as reacted, and is used only where no other was found, or where most clusters react. A cluster is heaped if an atom sits on top of others, or stands over 1.2 Å above one and clearly further from the slab, so an upright one counts. Any other is called flat, and can be tilted, puckered or even three-dimensional. Either may be a saddle. This method missed our own marks against measurements. In r²SCAN+rVV10, dimers' binding on metals had a median error of 47% (0.09 eV; always guessing the measured median gives 34%), too strong in 6 of 14, with the right sign in 10 of 11 changes over 0.1 eV. Lone atoms' binding, nearly all on metals, had a median error of 26% (0.53 eV; always guessing the measured median gives 15%), too strong in 21 of 26, with the right sign in 48 of 62 changes over 0.1 eV. Whether the flat cluster of six is the lower gave the observed wetting in 50 of 59 pairs, and wrongly said 'wets' in 9 and 'does not wet' in 0, while guessing that metals alone are wetted gets 50. No nitride, silica or passivated face was among these. The search can miss a form's lowest cluster, and the slab, its mesh or a sheet's cell can be too small. A search of twice the effort from another seed, on 25 random pairs whose surface mostly stays intact, ended over 0.1 eV lower for 8 of 129 structures and as much higher for 1 (by at most 1.2 eV, or 11% of that one's binding against free atoms). It found 6 forms that the first hadn't, and missed 3. With a denser mesh (and a metal one layer thicker) or a wider sheet, the binding per atom of 12 clusters of four against free atoms moved by at most 0.09 eV (2%). Heaped less flat moved by at most 0.11 eV (10% of its mean size), but for one case whose new search missed the lowest heap, by 2.0 eV."], "members": [{"member": "Ag", "r²SCAN+rVV10": 0.08, "RPBE": 0.01, "PBEsol": 0.09}, {"member": "Al", "r²SCAN+rVV10": 0.25, "RPBE": 0.24, "PBEsol": 0.27}, {"member": "Au", "r²SCAN+rVV10": 0.03, "RPBE": -0.06, "PBEsol": 0.05}, {"member": "Bi", "r²SCAN+rVV10": -0.09, "RPBE": -0.1, "PBEsol": -0.07}, {"member": "Cu", "r²SCAN+rVV10": 0.16, "RPBE": 0.1, "PBEsol": 0.16}, {"member": "Fe", "r²SCAN+rVV10": 0.17, "RPBE": 0.1}, {"member": "In", "r²SCAN+rVV10": 0.16, "RPBE": 0.1, "PBEsol": 0.18}, {"member": "Ir", "r²SCAN+rVV10": 0.12, "RPBE": 0.06, "PBEsol": 0.15}, {"member": "Mg", "note": "Its heaped form is an upright chain, and not a compact mound. Its own record lists doubts.", "r²SCAN+rVV10": 0.04, "RPBE": 0.06, "PBEsol": 0.05}, {"member": "Mn", "r²SCAN+rVV10": 0.15, "RPBE": 0.15, "PBEsol": 0.25}, {"member": "Mo", "r²SCAN+rVV10": 0.15, "RPBE": 0.13, "PBEsol": 0.23}, {"member": "Nb", "note": "Its own record lists doubts.", "r²SCAN+rVV10": 0.34, "RPBE": 0.31, "PBEsol": 0.4}, {"member": "Ni", "r²SCAN+rVV10": 0.19, "RPBE": 0.13}, {"member": "Pd", "note": "Its own record lists doubts.", "r²SCAN+rVV10": 0.09, "RPBE": 0.02, "PBEsol": 0.1}, {"member": "Pt", "note": "Its own record lists doubts.", "r²SCAN+rVV10": 0.11, "RPBE": 0.02, "PBEsol": 0.13}, {"member": "Re", "r²SCAN+rVV10": 0.05, "RPBE": 0.02, "PBEsol": 0.12}, {"member": "Rh", "r²SCAN+rVV10": 0.1, "RPBE": 0.04, "PBEsol": 0.12}, {"member": "Ru", "r²SCAN+rVV10": 0.02, "RPBE": -0.01, "PBEsol": 0.05}, {"member": "Sb", "r²SCAN+rVV10": -0.17, "RPBE": -0.16, "PBEsol": -0.13}, {"member": "Sn", "note": "Its own record lists doubts.", "r²SCAN+rVV10": 0.14, "RPBE": 0.12, "PBEsol": 0.16}, {"member": "Ta", "r²SCAN+rVV10": 0.42, "RPBE": 0.36, "PBEsol": 0.45}, {"member": "Ti", "r²SCAN+rVV10": 0.11, "RPBE": 0.19, "PBEsol": 0.27}, {"member": "W", "r²SCAN+rVV10": 0.23, "RPBE": 0.2, "PBEsol": 0.3}, {"member": "Zn", "r²SCAN+rVV10": 0.15, "RPBE": 0.08, "PBEsol": 0.15}], "agreement": {"margin": 0.04, "RPBE against r²SCAN+rVV10": {"on_each_member's_sign": {"agree": 16, "disagree": 0, "too_close_to_tell": 8}, "on_each_pair's_order": {"agree": 185, "disagree": 4, "too_close_to_tell": 87}, "mean_difference": -0.0371, "mean_absolute_difference_as_percent_of_the_mean_size": 31.5, "mean_absolute_difference_in_changes_between_members_as_percent_of_their_mean_size": 32.7}, "PBEsol against r²SCAN+rVV10": {"on_each_member's_sign": {"agree": 19, "disagree": 0, "too_close_to_tell": 3}, "on_each_pair's_order": {"agree": 159, "disagree": 2, "too_close_to_tell": 70}, "mean_difference": 0.0382, "mean_absolute_difference_as_percent_of_the_mean_size": 26.6, "mean_absolute_difference_in_changes_between_members_as_percent_of_their_mean_size": 28.1}}}, {"quantity": "energy per atom over the bulk metal, in eV", "methods_and_checks": ["Slab DFT in our DFT code, on the lowest flat and heaped clusters that a search with learned potentials and DFT found. Each semilocal method relaxed those, and any hybrid's or VASP's values are single points. A positive binding is a gain. One that breaks or much stretches a bond of the slab counts as reacted, and is used only where no other was found, or where most clusters react. A cluster is heaped if an atom sits on top of others, or stands over 1.2 Å above one and clearly further from the slab, so an upright one counts. Any other is called flat, and can be tilted, puckered or even three-dimensional. Either may be a saddle. This method missed our own marks against measurements. In r²SCAN+rVV10, dimers' binding on metals had a median error of 47% (0.09 eV; always guessing the measured median gives 34%), too strong in 6 of 14, with the right sign in 10 of 11 changes over 0.1 eV. Lone atoms' binding, nearly all on metals, had a median error of 26% (0.53 eV; always guessing the measured median gives 15%), too strong in 21 of 26, with the right sign in 48 of 62 changes over 0.1 eV. Whether the flat cluster of six is the lower gave the observed wetting in 50 of 59 pairs, and wrongly said 'wets' in 9 and 'does not wet' in 0, while guessing that metals alone are wetted gets 50. No nitride, silica or passivated face was among these. The search can miss a form's lowest cluster, and the slab, its mesh or a sheet's cell can be too small. A search of twice the effort from another seed, on 25 random pairs whose surface mostly stays intact, ended over 0.1 eV lower for 8 of 129 structures and as much higher for 1 (by at most 1.2 eV, or 11% of that one's binding against free atoms). It found 6 forms that the first hadn't, and missed 3. With a denser mesh (and a metal one layer thicker) or a wider sheet, the binding per atom of 12 clusters of four against free atoms moved by at most 0.09 eV (2%). Heaped less flat moved by at most 0.11 eV (10% of its mean size), but for one case whose new search missed the lowest heap, by 2.0 eV."], "members": [{"member": "Ag", "r²SCAN+rVV10": -0.08, "RPBE": -0.3, "PBEsol": -0.11}, {"member": "Al", "r²SCAN+rVV10": -0.8, "RPBE": -0.65, "PBEsol": -0.69}, {"member": "Au", "r²SCAN+rVV10": -0.42, "RPBE": -0.66, "PBEsol": -0.44}, {"member": "Cu", "r²SCAN+rVV10": 0.05, "RPBE": -0.13, "PBEsol": 0.04}, {"member": "Fe", "r²SCAN+rVV10": 0.21, "RPBE": 0.13}, {"member": "Ir", "r²SCAN+rVV10": -0.3, "RPBE": -0.52, "PBEsol": -0.2}, {"member": "Mg", "note": "Its heaped form is an upright chain, and not a compact mound. Its own record lists doubts.", "r²SCAN+rVV10": -0.65, "RPBE": -0.49, "PBEsol": -0.61}, {"member": "Mo", "r²SCAN+rVV10": 0.6, "RPBE": 0.47, "PBEsol": 0.68}, {"member": "Nb", "note": "Its own record lists doubts.", "r²SCAN+rVV10": 0.09, "RPBE": 0.09, "PBEsol": 0.22}, {"member": "Ni", "r²SCAN+rVV10": -0.07, "RPBE": -0.31}, {"member": "Pd", "note": "Its own record lists doubts.", "r²SCAN+rVV10": -0.68, "RPBE": -0.9, "PBEsol": -0.68}, {"member": "Pt", "note": "Its own record lists doubts.", "r²SCAN+rVV10": -0.88, "RPBE": -1.08, "PBEsol": -0.8}, {"member": "Re", "r²SCAN+rVV10": 0.95, "RPBE": 0.77, "PBEsol": 1.04}, {"member": "Rh", "r²SCAN+rVV10": -0.63, "RPBE": -0.81, "PBEsol": -0.53}, {"member": "Ru", "r²SCAN+rVV10": 0.04, "RPBE": -0.14, "PBEsol": 0.18}, {"member": "Ta", "r²SCAN+rVV10": 0.49, "RPBE": 0.43, "PBEsol": 0.54}, {"member": "Ti", "r²SCAN+rVV10": -0.38, "RPBE": -0.3, "PBEsol": -0.29}, {"member": "W", "r²SCAN+rVV10": 1.23, "RPBE": 1.03, "PBEsol": 1.22}, {"member": "Zn", "r²SCAN+rVV10": -0.43, "RPBE": -0.47, "PBEsol": -0.4}], "agreement": {"margin": 0.04, "RPBE against r²SCAN+rVV10": {"on_each_member's_sign": {"agree": 17, "disagree": 1, "too_close_to_tell": 1}, "on_each_pair's_order": {"agree": 152, "disagree": 5, "too_close_to_tell": 14}, "mean_difference": -0.115, "mean_absolute_difference_as_percent_of_the_mean_size": 33.0, "mean_absolute_difference_in_changes_between_members_as_percent_of_their_mean_size": 21.0}, "PBEsol against r²SCAN+rVV10": {"on_each_member's_sign": {"agree": 15, "disagree": 0, "too_close_to_tell": 2}, "on_each_pair's_order": {"agree": 128, "disagree": 0, "too_close_to_tell": 8}, "mean_difference": 0.0571, "mean_absolute_difference_as_percent_of_the_mean_size": 12.8, "mean_absolute_difference_in_changes_between_members_as_percent_of_their_mean_size": 9.1}}}]}